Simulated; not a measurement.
{"series": "The midpoint of the slip by 1/6[1 1 -2] on (1 1 1) in fcc Ir(1−x)Rh(x)", "what_changes": "the composition", "about": "These values are gathered from the members' own records, and the series may have further members that aren't given here. A pair of members is compared in the methods that have both. The methods disagree on it if two put it in opposite orders, each by more than any stated margin, and it's otherwise too close to tell if one is within that margin. Signs are counted likewise. A percentage is null where the mean size is within the margin. Agreement between methods doesn't show that they're right.", "quantities": [{"quantity": "the fault's energy, in mJ/m²", "methods_and_checks": ["r²SCAN relaxed a member in the DFT code, with plane waves and PAW, and any other functional is a single point on that structure, scaled to its own volume but for HSE06 and TASK. The energy of slip hasn't been checked against measurements."], "members": [{"member": "x = 0", "r2SCAN": 709.0, "PBEsol": 720.0, "RPBE": 630.0}, {"member": "x = 0.25", "note": "Its 3 quasirandom cells span 0.9 mJ/m².", "r2SCAN": 656.0, "PBEsol": 675.0, "RPBE": 584.0}, {"member": "x = 0.5", "note": "Its 3 quasirandom cells span 0.4 mJ/m².", "r2SCAN": 599.0, "PBEsol": 625.0, "RPBE": 533.0}, {"member": "x = 0.75", "note": "Its 3 quasirandom cells span 1.1 mJ/m².", "r2SCAN": 544.0, "PBEsol": 574.0, "RPBE": 484.0}], "agreement": {"margin": 3.0, "all methods": {"on_each_member's_sign": {"agree": 4, "disagree": 0}, "on_each_pair's_order": {"agree": 6, "disagree": 0}}, "PBEsol against r2SCAN": {"on_each_member's_sign": {"agree": 4, "disagree": 0}, "on_each_pair's_order": {"agree": 6, "disagree": 0}, "mean_difference": 21.5, "mean_absolute_difference_as_percent_of_the_mean_size": 3.4, "mean_absolute_difference_in_changes_between_members_as_percent_of_their_mean_size": 11.6}, "RPBE against r2SCAN": {"on_each_member's_sign": {"agree": 4, "disagree": 0}, "on_each_pair's_order": {"agree": 6, "disagree": 0}, "mean_difference": -69.2, "mean_absolute_difference_as_percent_of_the_mean_size": 11.0, "mean_absolute_difference_in_changes_between_members_as_percent_of_their_mean_size": 11.4}}}]}